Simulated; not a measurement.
{"material": "Fddd TiSi₂(111) on P4/nmm SnO(001)", "family": "metals on semiconductors and insulators", "design": {"substrate": "SnO", "film": "TiSi2", "fit": 1}, "method": "One abrupt interface between two stoichiometric slabs in vacuum, at 0 K, with the film strained to the substrate. Indices are on the axes of each space group's standard setting. Each crystal was relaxed beforehand in r²SCAN+rVV10 in VASP. The learned potential PET-MAD ranked its faces and endings, and with D3 chose the arrangement, and but for magnetic metals and some other magnets set the film's thinning and inner displacements and each slab's far face, which DFT holds as they are. r²SCAN+rVV10 in our DFT code (PAW, 480 eV, dipole correction) relaxed up to 6 Å on each side of the interface, and the same atoms of each slab alone, for up to three pairs of endings. The values are those of the pair with the highest work of separation less the cost of its two cuts, which is the potential's less what the bare slabs gain in DFT. Band edges are those of the unstrained bulk crystals in HSE06, plus any spin–orbit shift from r²SCAN in VASP, lined up by the atoms' potentials in each slab's middle, and followed to the interface along any field there.", "check_against_measurements": {"summary": "The barriers were compared with published measurements on 249 pairs, whatever face was measured and with a pair's two barriers related by its measured gap, and were 0.45 eV off for electrons and 0.53 for holes (root mean square), with the largest misses on wide gaps. Their differences between two substrates under one metal beat predicting none, though for electrons only narrowly without the gaps of over 5 eV, but those between two metals on one substrate didn't: they were 0.44 eV off against 0.38, though 70% of those measured at 0.2 eV or more had the right sign. The works were compared with those of 62 pairs, mostly from liquid drops on ceramics or glass and then raised by 28% (the median by which the solid metals' calculated surface energies exceed their liquids' measured surface tensions), and were 0.76 J/m² too high on average, most of all on nitrides, SiC and diamond, and their differences were worse than predicting none (1.04 against 0.54 J/m²). The dipole is unchecked. Where two metals' barriers were calculated to differ by 0.65 eV or more, the measured difference was typically a third of that, so a ranking of metals is the calculation's, and may not hold in real contacts. The 25 electron barriers that were calculated at 0.6 eV or less, with 1.5 eV or more for holes, were 0.5 eV too low on average. About a fifth of the library was added after this comparison: most of its magnets, ordered alloys and semimetals, every crystal of over 24 atoms, and those with Pr, Nd or a noble gas. Eleven electron barriers with those metals, seven of them Cr's, were then 0.77 eV off, or 0.43 without Cr on BN, which was 2.2 eV too low. Three more were stopped unfinished.", "properties": {"electron barrier": {"bar": "missed, with an error in a change of substrate of 0.63 eV, against a bar of 0.40 and 1.31 for predicting no change", "least_change_taken_as_resolved": "0.65 eV"}, "hole barrier": {"bar": "missed, with an error in a change of substrate of 0.80 eV, against a bar of 0.40 and 1.71 for predicting no change", "least_change_taken_as_resolved": "0.8 eV"}}, "failed": {"a barrier's change between two metals on one substrate": "an error of 0.44 eV, against a bar of 0.40 and 0.38 for predicting no change", "work of separation": "an error in a change of 1.04 J/m², against a bar of 0.45 and 0.54 for predicting no change"}}, "known_limit": "Against measurements of liquid metals on crystals with a gap, this method's works of separation did worse than predicting no change. They are those of ideal, clean faces, and can be many times the measured ones, above all on diamond, SiC and nitrides.", "warnings": ["Nothing tests how far the two crystals would react in time, or whether this interface could be grown. Other faces, endings or oxygen contents can give very different values."], "caution": "Some of these results are doubtful; see the notes after them.", "substrate": {"formula": "SnO", "space_group": "P4/nmm", "lattice_lengths_A": [3.797, 3.797, 4.771], "face": "(001)", "cells_in_the_ending": 1, "outer_planes_before_relaxing": "Sn, O₂ at 1.2 Å, Sn at 2.3 Å", "on_the_relaxed_bare_face": "each element's outermost atom lies at a depth of 0.0 Å for Sn and 1.2 Å for O", "hse06_gap_eV": 0.24, "r2scan_rvv10_gap_without_spin_orbit_coupling_eV": -0.01, "spin_orbit_coupling_included": true, "bare_ionisation_energy_eV": 4.37, "bare_electron_affinity_eV": 4.13}, "film": {"formula": "TiSi2", "space_group": "Fddd", "lattice_lengths_A": [4.777, 8.226, 8.508], "face": "(111)", "cells_in_the_ending": 1, "outer_planes_before_relaxing": "Si, Si at 0.9 Å, Ti at 1.3 Å, Ti at 2.2 Å (the cut goes through a plane of Si₂, and leaves it partly filled, with Si)", "on_the_relaxed_bare_face": "each element's outermost atom lies at a depth of 0.0 Å for Si and 1.0 Å for Ti", "note": "The lattice lengths are the unstrained crystal's, and the bare levels the strained film's.", "bare_work_function_eV": 4.57}, "fit": "4 cells of TiSi₂(111) on 6 of SnO(001), with [2-1-1] along [100], in 86.5 Å² and 216 atoms; the film is strained by +0.3% and −4.1% in the plane and +1.3% along its normal", "values": {"electron_barrier_eV": -0.16, "hole_barrier_eV": 0.41, "work_of_separation_J_per_m2": 0.5, "shortest_distance_across_A": 2.88, "interface_dipole_eV": 0.61}, "standard_errors": {"electron_barrier_eV": 0.2, "hole_barrier_eV": 0.2, "interface_dipole_eV": 0.2}, "definitions": {"electron_barrier_eV": "The substrate's conduction edge less the Fermi level.", "hole_barrier_eV": "The Fermi level less the substrate's valence edge.", "work_of_separation_J_per_m2": "The energy to part the interface into two relaxed slabs, with the film still strained.", "shortest_distance_across_A": "The shortest distance between an atom of the substrate and one of the film.", "interface_dipole_eV": "How far joining raises the film's levels against the substrate's, from where a common vacuum level puts them.", "standard_errors": "Rough allowances for tied endings, a field in a slab, charge in r²SCAN's bands or a semimetal's gap on the k-mesh. They aren't statistical, and leave out the method's own error."}, "search": ["the learned potential PET-MAD, with D3's dispersion, relaxed 32 placings, and has a work of separation of 0.77 J/m² for this one", "SnO ends, before relaxing and in one cell of its face, in Sn, O₂ at 1.2 Å, Sn at 2.3 Å", "TiSi₂ ends, before relaxing and in one cell of its face, in Si, Si at 0.9 Å, Ti at 1.3 Å, Ti at 2.2 Å (the cut goes through a plane of Si₂, and leaves it partly filled, with Si)"], "other_endings": [], "bonding": "shortest distance across 2.88 Å (Si–Sn, the film's atom first); contacts within 1.17 times their covalent radii and 0.7 Å of both atoms' shortest: Si–Sn 2.3 per nm² at 2.88–2.89 Å, Ti–Sn 4.6 per nm² at 2.90–3.15 Å", "structure": {"cell_A": [[7.594, 0.0, 0.0], [0.0, 11.392, 0.0], [0.0, 0.0, 51.2]], "symbols": "Sn O O Sn Sn O O Sn Sn O O Sn Sn O O Sn Sn O O Sn Sn O O Sn Sn O O Sn Sn O O Sn Sn O O Sn Sn O O Sn Sn O O Sn Sn O O Sn Sn O O Sn Sn O O Sn Sn O O Sn Sn O O Sn Sn O O Sn Sn O O Sn Sn O O Sn Sn O O Sn Sn O O Sn Sn O O Sn Sn O O Sn Sn O O Sn Sn O O Sn Sn O O Sn Sn O O Sn Sn O O Sn Sn O O Sn Sn O O Sn Si Si Ti Ti Si Si Si Si Ti Ti Si Si Si Si Ti Ti Si Si Si Si Ti Ti Si Si Si Si Ti Ti Si Si Si Si Ti Ti Si Si Si Si Ti Ti Si Si Si Si Ti Ti Si Si Si Si Ti Ti Si Si Si Si Ti Ti Si Si Si Si Ti Ti Si Si Si Si Ti Ti Si Si Si Si Ti Ti Si Si Si Si Ti Ti Si Si Si Si Ti Ti Si Si Si Si Ti Ti Si Si", "substrate_atoms": 120, "positions_from_the_learned_potential_A": [[7.59, 1.9, 6.87], [7.59, 0.0, 8.03], [1.89, 1.9, 8.03], [1.89, 0.0, 9.18], [0.0, 1.9, 11.77], [0.0, 0.0, 12.92], [1.9, 1.9, 12.92], [1.9, 0.0, 14.08], [0.0, 1.9, 16.54], [0.0, 0.0, 17.7], [1.9, 1.9, 17.7], [1.9, 0.0, 18.85], [0.0, 1.9, 21.31], [0.0, 0.0, 22.47], [1.9, 1.9, 22.47], [1.9, 0.0, 23.62], [7.55, 1.86, 26.27], [7.51, 11.36, 27.36], [1.91, 1.86, 27.31], [1.99, 11.31, 28.51], [7.59, 5.7, 6.87], [7.59, 3.8, 8.03], [1.89, 5.7, 8.03], [1.89, 3.8, 9.18], [0.0, 5.7, 11.77], [0.0, 3.8, 12.92], [1.9, 5.7, 12.92], [1.9, 3.8, 14.08], [0.0, 5.7, 16.54], [0.0, 3.8, 17.7], [1.9, 5.7, 17.7], [1.9, 3.8, 18.85], [0.0, 5.7, 21.31], [0.0, 3.8, 22.47], [1.9, 5.7, 22.47], [1.9, 3.8, 23.62], [0.06, 5.7, 26.21], [7.59, 3.78, 27.41], [1.87, 5.63, 27.59], [1.82, 3.69, 28.54], [7.59, 9.5, 6.87], [7.59, 7.6, 8.03], [1.89, 9.5, 8.03], [1.89, 7.6, 9.18], [0.0, 9.49, 11.77], [0.0, 7.59, 12.92], [1.9, 9.49, 12.92], [1.9, 7.59, 14.08], [0.0, 9.49, 16.54], [0.0, 7.59, 17.7], [1.9, 9.49, 17.7], [1.9, 7.59, 18.85], [0.0, 9.49, 21.31], [0.0, 7.59, 22.47], [1.9, 9.49, 22.47], [1.9, 7.59, 23.62], [0.0, 9.51, 26.12], [0.11, 7.62, 27.24], [1.92, 9.53, 27.23], [1.88, 7.67, 28.45], [3.79, 1.9, 6.87], [3.79, 0.0, 8.03], [5.69, 1.9, 8.03], [5.69, 0.0, 9.18], [3.8, 1.9, 11.77], [3.8, 0.0, 12.92], [5.7, 1.9, 12.92], [5.7, 0.0, 14.08], [3.8, 1.9, 16.54], [3.8, 0.0, 17.7], [5.7, 1.9, 17.7], [5.7, 0.0, 18.85], [3.8, 1.9, 21.31], [3.8, 0.0, 22.47], [5.7, 1.9, 22.47], [5.7, 0.0, 23.62], [3.85, 1.94, 26.26], [3.9, 11.39, 27.26], [5.7, 1.96, 27.62], [5.65, 11.31, 28.47], [3.79, 5.7, 6.87], [3.79, 3.8, 8.03], [5.69, 5.7, 8.03], [5.69, 3.8, 9.18], [3.8, 5.7, 11.77], [3.8, 3.8, 12.92], [5.7, 5.7, 12.92], [5.7, 3.8, 14.08], [3.8, 5.7, 16.54], [3.8, 3.8, 17.7], [5.7, 5.7, 17.7], [5.7, 3.8, 18.85], [3.8, 5.7, 21.31], [3.8, 3.8, 22.47], [5.7, 5.7, 22.47], [5.7, 3.8, 23.62], [3.73, 5.66, 26.24], [3.79, 3.82, 27.46], [5.7, 5.72, 27.23], [5.74, 3.94, 28.52], [3.79, 9.5, 6.87], [3.79, 7.6, 8.03], [5.69, 9.5, 8.03], [5.69, 7.6, 9.18], [3.8, 9.49, 11.77], [3.8, 7.59, 12.92], [5.7, 9.49, 12.92], [5.7, 7.59, 14.08], [3.8, 9.49, 16.54], [3.8, 7.59, 17.7], [5.7, 9.49, 17.7], [5.7, 7.59, 18.85], [3.8, 9.49, 21.31], [3.8, 7.59, 22.47], [5.7, 9.49, 22.47], [5.7, 7.59, 23.62], [3.82, 9.47, 26.11], [3.72, 7.56, 27.32], [5.69, 9.44, 27.26], [5.66, 7.61, 28.48], [5.45, 1.52, 44.33], [1.52, 0.96, 43.81], [7.56, 8.48, 43.39], [6.87, 11.24, 42.63], [1.6, 10.35, 41.99], [0.84, 1.72, 41.29], [6.91, 9.32, 40.95], [6.15, 0.66, 40.02], [0.86, 11.19, 39.66], [0.12, 8.26, 38.79], [6.21, 10.2, 38.42], [1.67, 10.15, 37.53], [0.13, 0.64, 37.19], [6.97, 9.13, 36.29], [5.47, 11.08, 35.93], [0.93, 10.99, 35.05], [7.04, 1.59, 34.72], [6.29, 10.01, 33.77], [0.95, 9.05, 33.42], [0.2, 0.44, 32.76], [2.5, 10.95, 32.09], [5.61, 10.92, 31.26], [0.26, 9.87, 30.98], [0.1, 0.82, 30.47], [5.45, 7.21, 44.33], [1.52, 6.66, 43.81], [7.56, 2.78, 43.39], [6.87, 5.54, 42.63], [1.6, 4.66, 41.99], [0.84, 7.42, 41.29], [6.91, 3.62, 40.95], [6.15, 6.35, 40.02], [0.86, 5.49, 39.66], [0.12, 2.56, 38.79], [6.21, 4.5, 38.42], [1.67, 4.46, 37.53], [0.13, 6.33, 37.19], [6.97, 3.44, 36.29], [5.47, 5.38, 35.93], [0.93, 5.31, 35.05], [7.03, 7.28, 34.71], [6.31, 4.33, 33.78], [0.96, 3.34, 33.48], [0.23, 6.18, 32.72], [2.52, 5.23, 32.18], [5.58, 5.14, 31.28], [0.24, 4.23, 31.07], [7.58, 6.51, 30.37], [1.66, 4.37, 44.33], [5.31, 3.81, 43.81], [3.76, 11.32, 43.39], [3.08, 2.69, 42.63], [5.4, 1.81, 41.99], [4.63, 4.57, 41.29], [3.11, 0.78, 40.95], [2.35, 3.5, 40.02], [4.66, 2.64, 39.66], [3.92, 11.11, 38.79], [2.42, 1.66, 38.42], [5.46, 1.61, 37.53], [3.93, 3.49, 37.19], [3.17, 0.59, 36.29], [1.67, 2.53, 35.93], [4.73, 2.44, 35.06], [3.24, 4.44, 34.74], [2.49, 1.46, 33.78], [4.74, 0.5, 33.44], [4.01, 3.29, 32.8], [6.31, 2.39, 32.17], [1.79, 2.42, 31.28], [4.05, 1.34, 31.01], [3.84, 3.6, 30.51], [1.66, 10.06, 44.33], [5.31, 9.51, 43.81], [3.76, 5.63, 43.39], [3.08, 8.39, 42.63], [5.4, 7.5, 41.99], [4.63, 10.27, 41.29], [3.11, 6.47, 40.95], [2.35, 9.2, 40.02], [4.66, 8.34, 39.66], [3.92, 5.41, 38.79], [2.42, 7.35, 38.42], [5.46, 7.31, 37.53], [3.93, 9.18, 37.19], [3.17, 6.29, 36.29], [1.67, 8.23, 35.93], [4.73, 8.16, 35.04], [3.23, 10.13, 34.71], [2.5, 7.19, 33.77], [4.75, 6.19, 33.46], [3.99, 9.02, 32.71], [6.29, 8.1, 32.14], [1.79, 8.02, 31.25], [4.04, 7.0, 31.04], [3.92, 9.29, 30.35]], "relaxed_positions_A": [[7.59, 1.9, 6.87], [7.59, 0.0, 8.03], [1.89, 1.9, 8.03], [1.89, 0.0, 9.18], [0.0, 1.9, 11.77], [0.0, 0.0, 12.92], [1.9, 1.9, 12.92], [1.9, 0.0, 14.08], [0.0, 1.9, 16.54], [0.0, 0.0, 17.7], [1.9, 1.9, 17.7], [1.9, 0.0, 18.85], [0.0, 1.9, 21.31], [0.0, 0.0, 22.47], [1.9, 1.9, 22.47], [1.9, 0.0, 23.62], [7.54, 1.86, 26.17], [7.52, 11.36, 27.28], [1.91, 1.87, 27.17], [1.99, 11.32, 28.37], [7.59, 5.7, 6.87], [7.59, 3.8, 8.03], [1.89, 5.7, 8.03], [1.89, 3.8, 9.18], [0.0, 5.7, 11.77], [0.0, 3.8, 12.92], [1.9, 5.7, 12.92], [1.9, 3.8, 14.08], [0.0, 5.7, 16.54], [0.0, 3.8, 17.7], [1.9, 5.7, 17.7], [1.9, 3.8, 18.85], [0.0, 5.7, 21.31], [0.0, 3.8, 22.47], [1.9, 5.7, 22.47], [1.9, 3.8, 23.62], [0.06, 5.7, 26.11], [7.59, 3.78, 27.28], [1.86, 5.65, 27.48], [1.82, 3.67, 28.43], [7.59, 9.5, 6.87], [7.59, 7.6, 8.03], [1.89, 9.5, 8.03], [1.89, 7.6, 9.18], [0.0, 9.49, 11.77], [0.0, 7.59, 12.92], [1.9, 9.49, 12.92], [1.9, 7.59, 14.08], [0.0, 9.49, 16.54], [0.0, 7.59, 17.7], [1.9, 9.49, 17.7], [1.9, 7.59, 18.85], [0.0, 9.49, 21.31], [0.0, 7.59, 22.47], [1.9, 9.49, 22.47], [1.9, 7.59, 23.62], [0.0, 9.52, 26.04], [0.1, 7.63, 27.12], [1.93, 9.52, 27.11], [1.86, 7.67, 28.38], [3.79, 1.9, 6.87], [3.79, 0.0, 8.03], [5.69, 1.9, 8.03], [5.69, 0.0, 9.18], [3.8, 1.9, 11.77], [3.8, 0.0, 12.92], [5.7, 1.9, 12.92], [5.7, 0.0, 14.08], [3.8, 1.9, 16.54], [3.8, 0.0, 17.7], [5.7, 1.9, 17.7], [5.7, 0.0, 18.85], [3.8, 1.9, 21.31], [3.8, 0.0, 22.47], [5.7, 1.9, 22.47], [5.7, 0.0, 23.62], [3.86, 1.95, 26.14], [3.91, 11.39, 27.11], [5.68, 1.95, 27.48], [5.64, 11.32, 28.4], [3.79, 5.7, 6.87], [3.79, 3.8, 8.03], [5.69, 5.7, 8.03], [5.69, 3.8, 9.18], [3.8, 5.7, 11.77], [3.8, 3.8, 12.92], [5.7, 5.7, 12.92], [5.7, 3.8, 14.08], [3.8, 5.7, 16.54], [3.8, 3.8, 17.7], [5.7, 5.7, 17.7], [5.7, 3.8, 18.85], [3.8, 5.7, 21.31], [3.8, 3.8, 22.47], [5.7, 5.7, 22.47], [5.7, 3.8, 23.62], [3.73, 5.68, 26.18], [3.78, 3.82, 27.37], [5.72, 5.73, 27.15], [5.73, 3.93, 28.44], [3.79, 9.5, 6.87], [3.79, 7.6, 8.03], [5.69, 9.5, 8.03], [5.69, 7.6, 9.18], [3.8, 9.49, 11.77], [3.8, 7.59, 12.92], [5.7, 9.49, 12.92], [5.7, 7.59, 14.08], [3.8, 9.49, 16.54], [3.8, 7.59, 17.7], [5.7, 9.49, 17.7], [5.7, 7.59, 18.85], [3.8, 9.49, 21.31], [3.8, 7.59, 22.47], [5.7, 9.49, 22.47], [5.7, 7.59, 23.62], [3.83, 9.46, 26.02], [3.74, 7.56, 27.27], [5.69, 9.44, 27.18], [5.71, 7.62, 28.38], [5.44, 1.52, 44.45], [1.5, 0.96, 43.92], [7.55, 8.47, 43.5], [6.86, 11.23, 42.74], [1.59, 10.35, 42.11], [0.82, 1.72, 41.41], [6.9, 9.32, 41.06], [6.14, 0.65, 40.13], [0.85, 11.18, 39.78], [0.11, 8.26, 38.9], [6.2, 10.2, 38.54], [1.65, 10.15, 37.64], [0.12, 0.64, 37.31], [6.96, 9.13, 36.4], [5.45, 11.08, 36.04], [0.91, 10.99, 35.13], [7.02, 1.58, 34.81], [6.29, 10.01, 33.88], [0.94, 9.05, 33.49], [0.2, 0.48, 32.81], [2.48, 10.93, 32.18], [5.6, 10.92, 31.29], [0.27, 9.87, 31.06], [0.11, 0.81, 30.49], [5.44, 7.21, 44.45], [1.5, 6.66, 43.92], [7.55, 2.78, 43.5], [6.86, 5.54, 42.74], [1.59, 4.65, 42.11], [0.82, 7.42, 41.41], [6.9, 3.62, 41.06], [6.14, 6.35, 40.13], [0.85, 5.49, 39.78], [0.11, 2.56, 38.9], [6.2, 4.5, 38.54], [1.65, 4.46, 37.64], [0.12, 6.33, 37.31], [6.96, 3.44, 36.4], [5.45, 5.38, 36.04], [0.91, 5.31, 35.14], [7.0, 7.26, 34.8], [6.31, 4.33, 33.88], [0.96, 3.35, 33.56], [0.25, 6.23, 32.76], [2.51, 5.24, 32.24], [5.56, 5.12, 31.35], [0.26, 4.28, 31.2], [7.49, 6.54, 30.38], [1.64, 4.36, 44.45], [5.3, 3.81, 43.92], [3.75, 11.32, 43.5], [3.06, 2.69, 42.74], [5.39, 1.81, 42.11], [4.62, 4.57, 41.41], [3.1, 0.77, 41.06], [2.34, 3.5, 40.13], [4.65, 2.64, 39.78], [3.91, 11.11, 38.9], [2.4, 1.65, 38.54], [5.45, 1.61, 37.64], [3.91, 3.48, 37.31], [3.16, 0.59, 36.4], [1.66, 2.53, 36.04], [4.71, 2.45, 35.15], [3.21, 4.42, 34.84], [2.49, 1.45, 33.89], [4.75, 0.51, 33.51], [4.03, 3.34, 32.89], [6.28, 2.39, 32.2], [1.76, 2.42, 31.32], [4.03, 1.33, 31.11], [3.84, 3.58, 30.6], [1.64, 10.06, 44.45], [5.3, 9.51, 43.92], [3.75, 5.62, 43.5], [3.06, 8.39, 42.74], [5.39, 7.5, 42.11], [4.62, 10.27, 41.41], [3.1, 6.47, 41.06], [2.34, 9.2, 40.13], [4.65, 8.34, 39.78], [3.91, 5.41, 38.9], [2.4, 7.35, 38.54], [5.45, 7.3, 37.64], [3.91, 9.18, 37.31], [3.16, 6.28, 36.4], [1.66, 8.23, 36.04], [4.71, 8.15, 35.13], [3.21, 10.12, 34.8], [2.5, 7.17, 33.88], [4.74, 6.2, 33.52], [4.0, 9.03, 32.76], [6.28, 8.11, 32.22], [1.77, 7.99, 31.26], [4.07, 7.0, 31.09], [3.93, 9.28, 30.39]], "largest_force_eV_per_A": 0.045}, "notes_on_the_results": {"warnings": ["r²SCAN all but closes SnO's gap, so its edges are less sure.", "The Fermi level has reached r²SCAN's own conduction band, whose carriers hold it back, so the barriers are less sure. The edges are read just behind the relaxed atoms.", "A negative barrier's size isn't reliable, since the edges were corrected after the charge had settled, and the k-mesh misses the band's extremum. It means that there is little or no barrier, and that the other is about the gap."]}, "run_times": ["structure search with the learned potential PET-MAD and D3 (216 atoms): 560 s on 16 vCPUs (AMD EPYC).", "r²SCAN+rVV10 potentials and edges of a bulk crystal in our DFT code (4 atoms): 7 s on 16 vCPUs (Intel Xeon).", "HSE06 band edges of a bulk crystal in our DFT code (4 atoms): 8 s on 16 vCPUs (AMD EPYC).", "r²SCAN+rVV10 relaxation of a slab in our DFT code, 3 runs (96 to 216 atoms): 70 to 583 s each on 16 vCPUs (AMD EPYC, Intel Xeon).", "r²SCAN+rVV10 single point of a slab in our DFT code (216 atoms): 512 s on 60 vCPUs (AMD EPYC).", "r²SCAN+rVV10 single point of a slab in our DFT code, 2 runs (96 to 120 atoms): 49 to 279 s each on 16 vCPUs (Intel Xeon)."]}